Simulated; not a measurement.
{"series": "Adsorption of TiCl4 on the H-ended close-packed faces of group IV", "what_changes": "the crystal", "about": "These values are gathered from the members' own records, and the series may have further members that aren't given here. A pair of members is compared in the methods that have both. The methods disagree on it if two put it in opposite orders, each by more than any stated margin, and it's otherwise too close to tell if one is within that margin. Signs are counted likewise. A percentage is null where the mean size is within the margin. Agreement between methods doesn't show that they're right.", "quantities": [{"quantity": "adsorption energy, in eV", "methods_and_checks": ["Plane-wave PAW DFT, with one adsorbate in a periodic slab's cell. A learned potential proposed the poses, r²SCAN+rVV10 relaxed the best, and the other functionals took its lowest structure, which they relaxed again on metals and left as it was elsewhere, so another form may be lower in them. Each value is for the lowest structure found in which the adsorbate stays whole, counted from the clean slab and the free adsorbate, and is negative for binding. A member that reacted in every start, or in effect in its lowest structure, is missing. Reactions weren't searched for and no barrier was calculated, so a member with no remark on a lower product may be only metastable too. Members can also differ in their cell, as each one's coverage shows, and unlike surfaces in their slab's thickness and in how fully they're ended."], "members": [{"member": "diamond(111), with one H on each top C atom", "note": "1.1 per nm²; no bond to the surface; its class is unchecked against measurements; its own record has a doubt", "r²SCAN+rVV10": -0.42, "rev-vdW-DF2": -0.37, "RPBE-D3": -0.45, "HSE06-D3": -0.47}, {"member": "4H-SiC(000-1), with one H on each top C atom", "note": "1.0 per nm²; no bond to the surface; its class is unchecked against measurements; its own record has a doubt", "r²SCAN+rVV10": -0.39, "rev-vdW-DF2": -0.39, "RPBE-D3": -0.5, "HSE06-D3": -0.56}, {"member": "4H-SiC(0001), with one H on each top Si atom", "note": "1.0 per nm²; no bond to the surface; its class is unchecked against measurements", "r²SCAN+rVV10": -0.3, "rev-vdW-DF2": -0.29, "RPBE-D3": -0.35, "HSE06-D3": -0.5, "ωB97M-V": -0.39}, {"member": "Ge(111), with one H on each top Ge atom", "note": "0.8 per nm²; no bond to the surface; its class is unchecked against measurements; its own record has a doubt", "r²SCAN+rVV10": -0.31, "rev-vdW-DF2": -0.29, "RPBE-D3": -0.38, "HSE06-D3": -0.51}], "agreement": {"margin": 0.05, "all methods": {"on_each_member's_sign": {"agree": 4, "disagree": 0}, "on_each_pair's_order": {"agree": 1, "disagree": 0, "too_close_to_tell": 5}}, "rev-vdW-DF2 against r²SCAN+rVV10": {"on_each_member's_sign": {"agree": 4, "disagree": 0}, "on_each_pair's_order": {"agree": 4, "disagree": 0, "too_close_to_tell": 2}, "mean_difference": 0.02, "mean_absolute_difference_as_percent_of_the_mean_size": 5.6, "mean_absolute_difference_in_changes_between_members_as_percent_of_their_mean_size": 36.4}, "RPBE-D3 against r²SCAN+rVV10": {"on_each_member's_sign": {"agree": 4, "disagree": 0}, "on_each_pair's_order": {"agree": 4, "disagree": 0, "too_close_to_tell": 2}, "mean_difference": -0.065, "mean_absolute_difference_as_percent_of_the_mean_size": 18.3, "mean_absolute_difference_in_changes_between_members_as_percent_of_their_mean_size": 59.1}, "HSE06-D3 against r²SCAN+rVV10": {"on_each_member's_sign": {"agree": 4, "disagree": 0}, "on_each_pair's_order": {"agree": 1, "disagree": 0, "too_close_to_tell": 5}, "mean_difference": -0.155, "mean_absolute_difference_as_percent_of_the_mean_size": 43.7, "mean_absolute_difference_in_changes_between_members_as_percent_of_their_mean_size": 109.1}}}]}